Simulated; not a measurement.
{"material": "P6₃/mmc V₂AlC(10-10) on F-43m ScPdSb(110)", "family": "metals on semiconductors and insulators", "design": {"substrate": "ScPdSb", "film": "V2AlC", "fit": 1}, "method": "One abrupt interface between two stoichiometric slabs in vacuum, at 0 K, with the film strained to the substrate. Indices are on the axes of each space group's standard setting. Each crystal was relaxed beforehand in r²SCAN+rVV10 in VASP. The learned potential PET-MAD ranked its faces and endings, and with D3 chose the arrangement, and but for magnetic metals and some other magnets set the film's thinning and inner displacements and each slab's far face, which DFT holds as they are. r²SCAN+rVV10 in our DFT code (PAW, 480 eV, dipole correction) relaxed up to 6 Å on each side of the interface, and the same atoms of each slab alone, for up to three pairs of endings. The values are those of the pair with the highest work of separation less the cost of its two cuts, which is the potential's less what the bare slabs gain in DFT. Band edges are those of the unstrained bulk crystals in HSE06, plus any spin–orbit shift from r²SCAN in VASP, lined up by the atoms' potentials in each slab's middle, and followed to the interface along any field there.", "check_against_measurements": {"summary": "The barriers were compared with published measurements on 249 pairs, whatever face was measured and with a pair's two barriers related by its measured gap, and were 0.45 eV off for electrons and 0.53 for holes (root mean square), with the largest misses on wide gaps. Their differences between two substrates under one metal beat predicting none, though for electrons only narrowly without the gaps of over 5 eV, but those between two metals on one substrate didn't: they were 0.44 eV off against 0.38, though 70% of those measured at 0.2 eV or more had the right sign. The works were compared with those of 62 pairs, mostly from liquid drops on ceramics or glass and then raised by 28% (the median by which the solid metals' calculated surface energies exceed their liquids' measured surface tensions), and were 0.76 J/m² too high on average, most of all on nitrides, SiC and diamond, and their differences were worse than predicting none (1.04 against 0.54 J/m²). The dipole is unchecked. Where two metals' barriers were calculated to differ by 0.65 eV or more, the measured difference was typically a third of that, so a ranking of metals is the calculation's, and may not hold in real contacts. The 25 electron barriers that were calculated at 0.6 eV or less, with 1.5 eV or more for holes, were 0.5 eV too low on average. About a fifth of the library was added after this comparison: most of its magnets, ordered alloys and semimetals, every crystal of over 24 atoms, and those with Pr, Nd or a noble gas. Eleven electron barriers with those metals, seven of them Cr's, were then 0.77 eV off, or 0.43 without Cr on BN, which was 2.2 eV too low. Three more were stopped unfinished.", "properties": {"electron barrier": {"bar": "missed, with an error in a change of substrate of 0.63 eV, against a bar of 0.40 and 1.31 for predicting no change", "least_change_taken_as_resolved": "0.65 eV"}, "hole barrier": {"bar": "missed, with an error in a change of substrate of 0.80 eV, against a bar of 0.40 and 1.71 for predicting no change", "least_change_taken_as_resolved": "0.8 eV"}}, "failed": {"a barrier's change between two metals on one substrate": "an error of 0.44 eV, against a bar of 0.40 and 0.38 for predicting no change", "work of separation": "an error in a change of 1.04 J/m², against a bar of 0.45 and 0.54 for predicting no change"}}, "known_limit": "Against measurements of liquid metals on crystals with a gap, this method's works of separation did worse than predicting no change. They are those of ideal, clean faces, and can be many times the measured ones, above all on diamond, SiC and nitrides. Our DFT code often warns that a k-mesh, which is shifted off Γ, lacks the crystal's symmetry. For 107 bulk crystals with that warning, the HSE06 gaps were within 0.1 eV of VASP's. Its effect on the slabs is untested.", "warnings": ["Nothing tests how far the two crystals would react in time, or whether this interface could be grown. Other faces, endings or oxygen contents can give very different values."], "caution": "Some of these results are doubtful; see the notes after them.", "substrate": {"formula": "ScPdSb", "space_group": "F-43m", "lattice_lengths_A": [6.328, 6.328, 6.328], "face": "(110)", "cells_in_the_ending": 1, "outer_planes_before_relaxing": "ScPdSb, ScPdSb at 2.2 Å", "on_the_relaxed_bare_face": "each element's outermost atom lies at a depth of 0.0 Å for Sb, 0.3 Å for Sc and 0.3 Å for Pd", "hse06_gap_eV": 0.4, "r2scan_rvv10_gap_without_spin_orbit_coupling_eV": 0.33, "spin_orbit_coupling_included": true, "bare_ionisation_energy_eV": 3.99, "bare_electron_affinity_eV": 3.59}, "film": {"formula": "V2AlC", "space_group": "P6_3/mmc", "lattice_lengths_A": [2.88, 2.88, 13.097], "face": "(10-10)", "cells_in_the_ending": 1, "outer_planes_before_relaxing": "Al, V₂ at 0.8 Å, C₂ at 1.7 Å, V₂Al at 2.5 Å", "on_the_relaxed_bare_face": "each element's outermost atom lies at a depth of 0.0 Å for Al, 0.9 Å for V and 1.4 Å for C", "note": "The lattice lengths are the unstrained crystal's, and the bare levels the strained film's.", "bare_work_function_eV": 4.4}, "fit": "3 cells of V₂AlC(10-10) on 4 of ScPdSb(110), with [1-210] along [1-10], in 113.3 Å² and 240 atoms; the film is strained by +3.6% and −3.4% in the plane and +0.5% along its normal", "values": {"electron_barrier_eV": 0.5, "hole_barrier_eV": -0.1, "work_of_separation_J_per_m2": 1.5, "shortest_distance_across_A": 2.4, "interface_dipole_eV": 0.31}, "standard_errors": {"electron_barrier_eV": 0.2, "hole_barrier_eV": 0.2, "interface_dipole_eV": 0.2}, "definitions": {"electron_barrier_eV": "The substrate's conduction edge less the Fermi level.", "hole_barrier_eV": "The Fermi level less the substrate's valence edge.", "work_of_separation_J_per_m2": "The energy to part the interface into two relaxed slabs, with the film still strained.", "shortest_distance_across_A": "The shortest distance between an atom of the substrate and one of the film.", "interface_dipole_eV": "How far joining raises the film's levels against the substrate's, from where a common vacuum level puts them.", "standard_errors": "Rough allowances for tied endings, a field in a slab, charge in r²SCAN's bands or a semimetal's gap on the k-mesh. They aren't statistical, and leave out the method's own error."}, "search": ["the learned potential PET-MAD, with D3's dispersion, relaxed 32 placings, and has a work of separation of 1.73 J/m² for this one", "ScPdSb ends, before relaxing and in one cell of its face, in ScPdSb, ScPdSb at 2.2 Å", "V₂AlC ends, before relaxing and in one cell of its face, in Al, V₂ at 0.8 Å, C₂ at 1.7 Å, V₂Al at 2.5 Å"], "other_endings": [], "bonding": "shortest distance across 2.40 Å (Al–Pd, the film's atom first); contacts within 1.17 times their covalent radii and 0.7 Å of both atoms' shortest: Al–Pd 2.6 per nm² at 2.40–2.57 Å, C–Sc 1.8 per nm² at 2.44–2.45 Å, V–Sb 7.1 per nm² at 2.63–3.12 Å, V–Pd 3.5 per nm² at 2.71–3.32 Å, Al–Sc 3.5 per nm² at 2.76–3.03 Å, V–Sc 1.8 per nm² at 2.93 Å", "structure": {"cell_A": [[8.949, 0.0, 0.0], [0.0, 12.656, 0.0], [0.0, 0.0, 48.0]], "symbols": "Sc Pd Sb Sc Pd Sb Sc Pd Sb Sc Pd Sb Sc Pd Sb Sc Pd Sb Sc Pd Sb Sc Pd Sb Sc Pd Sb Sc Pd Sb Sc Pd Sb Sc Pd Sb Sc Pd Sb Sc Pd Sb Sc Pd Sb Sc Pd Sb Sc Pd Sb Sc Pd Sb Sc Pd Sb Sc Pd Sb Sc Pd Sb Sc Pd Sb Sc Pd Sb Sc Pd Sb Sc Pd Sb Sc Pd Sb Sc Pd Sb Sc Pd Sb Sc Pd Sb Sc Pd Sb Sc Pd Sb Sc Pd Sb Sc Pd Sb Sc Pd Sb Sc Pd Sb Sc Pd Sb Sc Pd Sb Sc Pd Sb Sc Pd Sb Sc Pd Sb Al V V C C V V Al V V Al C C V V Al V V Al C C V V Al V V Al C C V V Al V V Al C C V V Al Al V V C C V V Al V V Al C C V V Al V V Al C C V V Al V V Al C C V V Al V V Al C C V V Al Al V V C C V V Al V V Al C C V V Al V V Al C C V V Al V V Al C C V V Al V V Al C C V V Al", "substrate_atoms": 120, "positions_from_the_learned_potential_A": [[2.24, 3.11, 7.05], [0.01, 1.5, 7.03], [2.25, 12.56, 6.77], [0.0, 12.65, 9.13], [2.24, 4.74, 9.19], [0.0, 3.17, 9.15], [2.24, 3.16, 11.4], [0.0, 1.58, 11.4], [2.24, 0.0, 11.4], [0.0, 0.0, 13.63], [2.24, 4.75, 13.63], [0.0, 3.16, 13.63], [2.24, 3.16, 15.87], [0.0, 1.58, 15.87], [2.24, 0.0, 15.87], [0.0, 0.0, 18.11], [2.24, 4.75, 18.11], [0.0, 3.16, 18.11], [2.24, 3.16, 20.34], [0.0, 1.58, 20.34], [2.24, 0.0, 20.34], [8.95, 12.64, 22.62], [2.24, 4.73, 22.56], [0.02, 3.11, 22.57], [2.24, 3.14, 24.73], [0.03, 1.45, 24.84], [2.24, 12.57, 25.05], [0.28, 0.35, 27.69], [2.23, 5.1, 27.02], [0.16, 3.3, 26.75], [2.24, 9.43, 7.05], [0.01, 7.83, 7.03], [2.25, 6.23, 6.77], [0.0, 6.32, 9.13], [2.24, 11.07, 9.19], [0.0, 9.5, 9.15], [2.24, 9.49, 11.4], [0.0, 7.91, 11.4], [2.24, 6.33, 11.4], [0.0, 6.33, 13.63], [2.24, 11.07, 13.63], [0.0, 9.49, 13.63], [2.24, 9.49, 15.87], [0.0, 7.91, 15.87], [2.24, 6.33, 15.87], [0.0, 6.33, 18.11], [2.24, 11.07, 18.11], [0.0, 9.49, 18.11], [2.24, 9.49, 20.34], [0.0, 7.91, 20.34], [2.24, 6.33, 20.34], [0.0, 6.33, 22.53], [2.23, 11.11, 22.64], [8.94, 9.56, 22.53], [2.24, 9.54, 24.93], [8.91, 8.01, 24.67], [2.24, 6.43, 24.69], [8.78, 6.41, 26.71], [2.23, 11.05, 27.33], [0.01, 9.43, 27.09], [6.72, 3.11, 7.05], [4.48, 1.5, 7.03], [6.72, 12.56, 6.77], [4.48, 12.65, 9.13], [6.71, 4.74, 9.19], [4.48, 3.17, 9.15], [6.71, 3.16, 11.4], [4.47, 1.58, 11.4], [6.71, 0.0, 11.4], [4.47, 0.0, 13.63], [6.71, 4.75, 13.63], [4.47, 3.16, 13.63], [6.71, 3.16, 15.87], [4.47, 1.58, 15.87], [6.71, 0.0, 15.87], [4.47, 0.0, 18.11], [6.71, 4.75, 18.11], [4.47, 3.16, 18.11], [6.71, 3.16, 20.34], [4.47, 1.58, 20.34], [6.71, 0.0, 20.34], [4.48, 12.64, 22.62], [6.71, 4.69, 22.52], [4.46, 3.11, 22.57], [6.71, 2.98, 24.63], [4.44, 1.45, 24.84], [6.71, 12.62, 25.07], [4.21, 0.34, 27.68], [6.71, 4.48, 26.75], [4.31, 3.3, 26.74], [6.72, 9.43, 7.05], [4.48, 7.83, 7.03], [6.72, 6.23, 6.77], [4.48, 6.32, 9.13], [6.71, 11.07, 9.19], [4.48, 9.5, 9.15], [6.71, 9.49, 11.4], [4.47, 7.91, 11.4], [6.71, 6.33, 11.4], [4.47, 6.33, 13.63], [6.71, 11.07, 13.63], [4.47, 9.49, 13.63], [6.71, 9.49, 15.87], [4.47, 7.91, 15.87], [6.71, 6.33, 15.87], [4.47, 6.33, 18.11], [6.71, 11.07, 18.11], [4.47, 9.49, 18.11], [6.71, 9.49, 20.34], [4.47, 7.91, 20.34], [6.71, 6.33, 20.34], [4.47, 6.33, 22.53], [6.71, 11.13, 22.64], [4.48, 9.56, 22.53], [6.71, 9.61, 24.94], [4.51, 8.01, 24.67], [6.71, 6.34, 24.64], [4.64, 6.4, 26.71], [6.7, 11.21, 27.32], [4.46, 9.43, 27.09], [6.7, 11.78, 41.23], [8.2, 1.3, 40.47], [8.2, 9.62, 40.47], [6.7, 8.41, 39.95], [6.7, 2.5, 39.95], [8.2, 3.45, 39.0], [8.2, 7.47, 39.0], [8.19, 11.79, 38.94], [6.7, 1.26, 38.22], [6.7, 9.66, 38.22], [6.7, 5.46, 38.13], [8.19, 8.57, 37.35], [8.19, 2.36, 37.35], [6.7, 3.4, 36.5], [6.7, 7.52, 36.5], [6.7, 11.79, 36.52], [8.19, 1.22, 35.71], [8.19, 9.7, 35.71], [8.19, 5.46, 35.68], [6.7, 8.63, 34.86], [6.7, 2.3, 34.86], [8.19, 3.34, 33.98], [8.19, 7.57, 34.01], [8.2, 11.79, 34.05], [6.7, 1.19, 33.21], [6.7, 9.74, 33.23], [6.7, 5.45, 33.31], [8.21, 8.69, 32.35], [8.21, 2.22, 32.32], [0.74, 3.29, 31.34], [0.75, 7.59, 31.48], [0.72, 11.8, 31.62], [8.17, 1.1, 30.68], [8.18, 9.84, 30.73], [8.13, 5.46, 31.05], [6.7, 8.85, 29.83], [6.7, 2.08, 29.75], [8.14, 3.28, 29.19], [8.23, 7.75, 29.22], [6.71, 5.66, 28.84], [0.74, 11.78, 41.23], [2.23, 1.3, 40.47], [2.23, 9.62, 40.47], [0.74, 8.41, 39.95], [0.74, 2.5, 39.95], [2.23, 3.45, 39.0], [2.23, 7.47, 39.0], [2.23, 11.79, 38.94], [0.74, 1.26, 38.22], [0.74, 9.66, 38.22], [0.74, 5.46, 38.13], [2.23, 8.57, 37.35], [2.23, 2.36, 37.35], [0.74, 3.4, 36.5], [0.74, 7.52, 36.5], [0.74, 11.79, 36.52], [2.23, 1.22, 35.71], [2.23, 9.7, 35.71], [2.23, 5.46, 35.68], [0.73, 8.63, 34.86], [0.74, 2.3, 34.86], [2.23, 3.37, 33.94], [2.23, 7.53, 33.99], [2.23, 11.79, 34.04], [0.75, 1.22, 33.2], [0.74, 9.73, 33.22], [0.64, 5.45, 33.36], [2.23, 8.69, 32.35], [2.23, 2.21, 32.26], [3.72, 3.29, 31.34], [3.71, 7.59, 31.48], [3.74, 11.8, 31.62], [2.23, 1.06, 30.6], [2.23, 9.84, 30.73], [2.23, 5.42, 31.37], [0.78, 8.87, 29.85], [0.71, 1.97, 29.64], [2.23, 3.07, 28.91], [2.23, 7.99, 28.82], [0.86, 5.54, 29.15], [3.72, 11.78, 41.23], [5.22, 1.3, 40.47], [5.22, 9.62, 40.47], [3.72, 8.41, 39.95], [3.72, 2.5, 39.95], [5.21, 3.45, 39.0], [5.21, 7.47, 39.0], [5.21, 11.79, 38.94], [3.72, 1.26, 38.22], [3.72, 9.66, 38.22], [3.72, 5.46, 38.13], [5.21, 8.57, 37.35], [5.21, 2.36, 37.35], [3.72, 3.4, 36.5], [3.72, 7.52, 36.5], [3.72, 11.79, 36.52], [5.21, 1.22, 35.71], [5.21, 9.7, 35.71], [5.21, 5.46, 35.68], [3.72, 8.63, 34.86], [3.72, 2.3, 34.86], [5.21, 3.34, 33.99], [5.22, 7.57, 34.01], [5.2, 11.79, 34.05], [3.71, 1.22, 33.2], [3.72, 9.73, 33.23], [3.82, 5.45, 33.36], [5.2, 8.69, 32.36], [5.2, 2.22, 32.31], [6.7, 3.31, 31.51], [6.7, 7.61, 31.53], [6.7, 11.8, 31.61], [5.23, 1.1, 30.68], [5.22, 9.83, 30.73], [5.27, 5.46, 31.05], [3.68, 8.87, 29.85], [3.75, 1.97, 29.64], [5.26, 3.28, 29.19], [5.18, 7.75, 29.22], [3.6, 5.54, 29.14]], "relaxed_positions_A": [[2.24, 3.11, 7.05], [0.01, 1.5, 7.03], [2.25, 12.56, 6.77], [0.0, 12.65, 9.13], [2.24, 4.74, 9.19], [0.0, 3.17, 9.15], [2.24, 3.16, 11.4], [0.0, 1.58, 11.4], [2.24, 0.0, 11.4], [0.0, 0.0, 13.63], [2.24, 4.75, 13.63], [0.0, 3.16, 13.63], [2.24, 3.16, 15.87], [0.0, 1.58, 15.87], [2.24, 0.0, 15.87], [0.0, 0.0, 18.11], [2.24, 4.75, 18.11], [0.0, 3.16, 18.11], [2.24, 3.16, 20.34], [0.0, 1.58, 20.34], [2.24, 0.0, 20.34], [8.95, 12.62, 22.62], [2.24, 4.74, 22.56], [0.02, 3.12, 22.57], [2.23, 3.12, 24.74], [0.02, 1.46, 24.79], [2.23, 12.58, 25.07], [0.47, 0.44, 27.89], [2.23, 5.06, 27.06], [0.16, 3.23, 26.77], [2.24, 9.43, 7.05], [0.01, 7.83, 7.03], [2.25, 6.23, 6.77], [0.0, 6.32, 9.13], [2.24, 11.07, 9.19], [0.0, 9.5, 9.15], [2.24, 9.49, 11.4], [0.0, 7.91, 11.4], [2.24, 6.33, 11.4], [0.0, 6.33, 13.63], [2.24, 11.07, 13.63], [0.0, 9.49, 13.63], [2.24, 9.49, 15.87], [0.0, 7.91, 15.87], [2.24, 6.33, 15.87], [0.0, 6.33, 18.11], [2.24, 11.07, 18.11], [0.0, 9.49, 18.11], [2.24, 9.49, 20.34], [0.0, 7.91, 20.34], [2.24, 6.33, 20.34], [0.0, 6.33, 22.54], [2.24, 11.1, 22.64], [8.95, 9.54, 22.54], [2.23, 9.53, 24.96], [8.92, 7.98, 24.69], [2.23, 6.41, 24.72], [8.79, 6.35, 26.75], [2.23, 10.98, 27.34], [-0.0, 9.37, 27.12], [6.72, 3.11, 7.05], [4.48, 1.5, 7.03], [6.72, 12.56, 6.77], [4.48, 12.65, 9.13], [6.71, 4.74, 9.19], [4.48, 3.17, 9.15], [6.71, 3.16, 11.4], [4.47, 1.58, 11.4], [6.71, 0.0, 11.4], [4.47, 0.0, 13.63], [6.71, 4.75, 13.63], [4.47, 3.16, 13.63], [6.71, 3.16, 15.87], [4.47, 1.58, 15.87], [6.71, 0.0, 15.87], [4.47, 0.0, 18.11], [6.71, 4.75, 18.11], [4.47, 3.16, 18.11], [6.71, 3.16, 20.34], [4.47, 1.58, 20.34], [6.71, 0.0, 20.34], [4.48, 12.62, 22.62], [6.71, 4.69, 22.51], [4.45, 3.12, 22.57], [6.71, 2.97, 24.63], [4.45, 1.46, 24.79], [6.71, 12.62, 25.06], [4.0, 0.44, 27.89], [6.71, 4.47, 26.76], [4.3, 3.24, 26.77], [6.72, 9.43, 7.05], [4.48, 7.83, 7.03], [6.72, 6.23, 6.77], [4.48, 6.32, 9.13], [6.71, 11.07, 9.19], [4.48, 9.5, 9.15], [6.71, 9.49, 11.4], [4.47, 7.91, 11.4], [6.71, 6.33, 11.4], [4.47, 6.33, 13.63], [6.71, 11.07, 13.63], [4.47, 9.49, 13.63], [6.71, 9.49, 15.87], [4.47, 7.91, 15.87], [6.71, 6.33, 15.87], [4.47, 6.33, 18.11], [6.71, 11.07, 18.11], [4.47, 9.49, 18.11], [6.71, 9.49, 20.34], [4.47, 7.91, 20.34], [6.71, 6.33, 20.34], [4.47, 6.32, 22.54], [6.71, 11.11, 22.63], [4.48, 9.54, 22.54], [6.71, 9.57, 24.92], [4.5, 7.97, 24.69], [6.71, 6.31, 24.65], [4.62, 6.35, 26.75], [6.71, 11.01, 27.17], [4.47, 9.37, 27.12], [6.71, 11.81, 41.27], [8.2, 1.32, 40.51], [8.2, 9.64, 40.51], [6.71, 8.44, 39.99], [6.71, 2.53, 39.99], [8.2, 3.47, 39.04], [8.2, 7.49, 39.04], [8.2, 11.81, 38.98], [6.71, 1.28, 38.26], [6.71, 9.69, 38.26], [6.71, 5.48, 38.18], [8.2, 8.59, 37.4], [8.2, 2.38, 37.4], [6.71, 3.43, 36.54], [6.71, 7.54, 36.54], [6.71, 11.81, 36.56], [8.2, 1.25, 35.75], [8.2, 9.73, 35.75], [8.2, 5.48, 35.72], [6.7, 8.65, 34.9], [6.71, 2.32, 34.9], [8.2, 3.37, 34.03], [8.19, 7.59, 34.04], [8.21, 11.82, 34.05], [6.71, 1.21, 33.27], [6.7, 9.77, 33.26], [6.7, 5.48, 33.36], [8.2, 8.7, 32.4], [8.2, 2.26, 32.37], [0.73, 3.33, 31.42], [0.74, 7.61, 31.53], [0.72, 11.83, 31.55], [8.16, 1.18, 30.72], [8.18, 9.81, 30.75], [8.15, 5.49, 31.08], [6.7, 8.83, 29.86], [6.71, 2.17, 29.81], [8.15, 3.34, 29.22], [8.25, 7.72, 29.28], [6.71, 5.67, 28.84], [0.74, 11.81, 41.27], [2.24, 1.32, 40.51], [2.24, 9.64, 40.51], [0.74, 8.44, 39.99], [0.74, 2.53, 39.99], [2.23, 3.47, 39.04], [2.23, 7.49, 39.04], [2.23, 11.81, 38.98], [0.74, 1.28, 38.26], [0.74, 9.69, 38.26], [0.74, 5.48, 38.18], [2.23, 8.59, 37.4], [2.23, 2.38, 37.4], [0.74, 3.43, 36.54], [0.74, 7.54, 36.54], [0.74, 11.81, 36.56], [2.23, 1.25, 35.75], [2.23, 9.73, 35.75], [2.23, 5.48, 35.72], [0.74, 8.65, 34.9], [0.74, 2.32, 34.9], [2.23, 3.41, 33.98], [2.23, 7.56, 34.0], [2.23, 11.82, 34.05], [0.75, 1.23, 33.23], [0.75, 9.75, 33.25], [0.64, 5.48, 33.42], [2.23, 8.72, 32.37], [2.23, 2.25, 32.32], [3.73, 3.33, 31.42], [3.72, 7.61, 31.53], [3.74, 11.83, 31.55], [2.23, 1.15, 30.65], [2.23, 9.82, 30.72], [2.23, 5.46, 31.42], [0.77, 8.9, 29.85], [0.71, 2.04, 29.71], [2.23, 3.04, 28.88], [2.23, 8.01, 28.82], [0.88, 5.56, 29.18], [3.72, 11.81, 41.27], [5.22, 1.32, 40.51], [5.22, 9.64, 40.51], [3.72, 8.44, 39.99], [3.72, 2.53, 39.99], [5.22, 3.47, 39.04], [5.22, 7.49, 39.04], [5.21, 11.81, 38.98], [3.73, 1.28, 38.26], [3.72, 9.69, 38.26], [3.73, 5.48, 38.18], [5.21, 8.59, 37.4], [5.21, 2.38, 37.4], [3.72, 3.43, 36.54], [3.72, 7.54, 36.54], [3.72, 11.81, 36.56], [5.21, 1.25, 35.75], [5.21, 9.73, 35.75], [5.21, 5.48, 35.72], [3.72, 8.65, 34.9], [3.72, 2.32, 34.9], [5.21, 3.37, 34.03], [5.22, 7.59, 34.04], [5.2, 11.82, 34.05], [3.71, 1.23, 33.23], [3.72, 9.75, 33.25], [3.82, 5.48, 33.42], [5.21, 8.7, 32.4], [5.21, 2.26, 32.37], [6.71, 3.37, 31.6], [6.7, 7.62, 31.6], [6.71, 11.82, 31.55], [5.25, 1.18, 30.72], [5.23, 9.81, 30.75], [5.26, 5.49, 31.08], [3.69, 8.9, 29.85], [3.76, 2.04, 29.71], [5.27, 3.34, 29.22], [5.16, 7.72, 29.28], [3.58, 5.56, 29.18]], "largest_force_eV_per_A": 0.068}, "notes_on_the_results": {"warnings": ["The Fermi level has reached r²SCAN's own valence band, whose carriers hold it back, so the barriers are less sure. The edges are read just behind the relaxed atoms.", "A negative barrier's size isn't reliable, since the edges were corrected after the charge had settled, and the k-mesh misses the band's extremum. It means that there is little or no barrier, and that the other is about the gap."]}, "run_times": ["structure search with the learned potential PET-MAD and D3 (240 atoms): 402 s on 16 vCPUs (AMD EPYC).", "r²SCAN+rVV10 potentials and edges of a bulk crystal in our DFT code (3 atoms): 10 s on 16 vCPUs (Intel Xeon).", "HSE06 band edges of a bulk crystal in our DFT code (3 atoms): 9 s on 16 vCPUs (AMD EPYC).", "r²SCAN+rVV10 relaxation of a slab in our DFT code, 3 runs (120 to 240 atoms): 316 to 2,049 s each on 16 vCPUs (Intel Xeon).", "r²SCAN+rVV10 single point of a slab in our DFT code (240 atoms): 488 s on 60 vCPUs (AMD EPYC).", "r²SCAN+rVV10 single point of a slab in our DFT code, 2 runs (120 atoms): 397 to 427 s each on 16 vCPUs (Intel Xeon)."]}